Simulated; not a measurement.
{"material": "P6₃/mmc V₂AlC(0001) on Cm B₄C(010)", "family": "metals on semiconductors and insulators", "design": {"substrate": "B4C", "film": "V2AlC", "fit": 1}, "method": "One abrupt interface between two stoichiometric slabs in vacuum, at 0 K, with the film strained to the substrate. Indices are on the axes of each space group's standard setting. Each crystal was relaxed beforehand in r²SCAN+rVV10 in VASP. The learned potential PET-MAD ranked its faces and endings, and with D3 chose the arrangement, and but for magnetic metals and some other magnets set the film's thinning and inner displacements and each slab's far face, which DFT holds as they are. r²SCAN+rVV10 in our DFT code (PAW, 480 eV, dipole correction) relaxed up to 6 Å on each side of the interface, and the same atoms of each slab alone, for up to three pairs of endings. The values are those of the pair with the highest work of separation less the cost of its two cuts, which is the potential's less what the bare slabs gain in DFT. Band edges are those of the unstrained bulk crystals in HSE06, plus any spin–orbit shift from r²SCAN in VASP, lined up by the atoms' potentials in each slab's middle, and followed to the interface along any field there.", "check_against_measurements": {"summary": "The barriers were compared with published measurements on 249 pairs, whatever face was measured and with a pair's two barriers related by its measured gap, and were 0.45 eV off for electrons and 0.53 for holes (root mean square), with the largest misses on wide gaps. Their differences between two substrates under one metal beat predicting none, though for electrons only narrowly without the gaps of over 5 eV, but those between two metals on one substrate didn't: they were 0.44 eV off against 0.38, though 70% of those measured at 0.2 eV or more had the right sign. The works were compared with those of 62 pairs, mostly from liquid drops on ceramics or glass and then raised by 28% (the median by which the solid metals' calculated surface energies exceed their liquids' measured surface tensions), and were 0.76 J/m² too high on average, most of all on nitrides, SiC and diamond, and their differences were worse than predicting none (1.04 against 0.54 J/m²). The dipole is unchecked. Where two metals' barriers were calculated to differ by 0.65 eV or more, the measured difference was typically a third of that, so a ranking of metals is the calculation's, and may not hold in real contacts. The 25 electron barriers that were calculated at 0.6 eV or less, with 1.5 eV or more for holes, were 0.5 eV too low on average. About a fifth of the library was added after this comparison: most of its magnets, ordered alloys and semimetals, every crystal of over 24 atoms, and those with Pr, Nd or a noble gas. Eleven electron barriers with those metals, seven of them Cr's, were then 0.77 eV off, or 0.43 without Cr on BN, which was 2.2 eV too low. Three more were stopped unfinished.", "properties": {"electron barrier": {"bar": "missed, with an error in a change of substrate of 0.63 eV, against a bar of 0.40 and 1.31 for predicting no change", "least_change_taken_as_resolved": "0.65 eV"}, "hole barrier": {"bar": "missed, with an error in a change of substrate of 0.80 eV, against a bar of 0.40 and 1.71 for predicting no change", "least_change_taken_as_resolved": "0.8 eV"}}, "failed": {"a barrier's change between two metals on one substrate": "an error of 0.44 eV, against a bar of 0.40 and 0.38 for predicting no change", "work of separation": "an error in a change of 1.04 J/m², against a bar of 0.45 and 0.54 for predicting no change"}}, "known_limit": "Against measurements of liquid metals on crystals with a gap, this method's works of separation did worse than predicting no change. They are those of ideal, clean faces, and can be many times the measured ones, above all on diamond, SiC and nitrides.", "warnings": ["B₄C is a small ordered cell, which stands for a crystal whose mixed atoms are usually disordered. Its gap and band edges may differ from a random one's by a few tenths of an eV.", "Real boron carbide's gap is much narrower than any ordered cell's.", "Nothing tests how far the two crystals would react in time, or whether this interface could be grown. Other faces, endings or oxygen contents can give very different values."], "caution": "Some of these results are doubtful; see the notes after them.", "substrate": {"formula": "B4C", "space_group": "Cm", "lattice_lengths_A": [8.747, 5.592, 5.041], "face": "(010)", "cells_in_the_ending": 1, "outer_planes_before_relaxing": "B₂, B₂ at 0.5 Å, B₄C₃ at 1.4 Å, B₂ at 2.3 Å", "on_the_relaxed_bare_face": "each element's outermost atom lies at a depth of 0.0 Å for B and 1.3 Å for C", "hse06_gap_eV": 3.78, "r2scan_rvv10_gap_without_spin_orbit_coupling_eV": 3.19, "spin_orbit_coupling_included": false, "bare_ionisation_energy_eV": 6.05, "bare_electron_affinity_eV": 2.27}, "film": {"formula": "V2AlC", "space_group": "P6_3/mmc", "lattice_lengths_A": [2.88, 2.88, 13.097], "face": "(0001)", "cells_in_the_ending": 1, "outer_planes_before_relaxing": "V, C at 1.1 Å, V at 2.3 Å", "on_the_relaxed_bare_face": "each element's outermost atom lies at a depth of 0.0 Å for V, 1.1 Å for C and 4.4 Å for Al", "note": "The lattice lengths are the unstrained crystal's, and the bare levels the strained film's.", "bare_work_function_eV": 4.92}, "fit": "11 cells of V₂AlC(0001) on 2 of B₄C(010), with [14-50] along [101], in 77.3 Å² and 268 atoms; the film is strained by +2.4% and −4.5% in the plane and +0.7% along its normal", "values": {"electron_barrier_eV": 2.28, "hole_barrier_eV": 1.5, "work_of_separation_J_per_m2": 4.73, "shortest_distance_across_A": 2.03, "interface_dipole_eV": 0.38}, "standard_errors": {"work_of_separation_J_per_m2": 0.34, "electron_barrier_eV": 0.11, "hole_barrier_eV": 0.11, "interface_dipole_eV": 0.15, "shortest_distance_across_A": 0.01}, "definitions": {"electron_barrier_eV": "The substrate's conduction edge less the Fermi level.", "hole_barrier_eV": "The Fermi level less the substrate's valence edge.", "work_of_separation_J_per_m2": "The energy to part the interface into two relaxed slabs, with the film still strained.", "shortest_distance_across_A": "The shortest distance between an atom of the substrate and one of the film.", "interface_dipole_eV": "How far joining raises the film's levels against the substrate's, from where a common vacuum level puts them.", "standard_errors": "Rough allowances for tied endings, a field in a slab, charge in r²SCAN's bands or a semimetal's gap on the k-mesh. They aren't statistical, and leave out the method's own error."}, "search": ["the learned potential PET-MAD, with D3's dispersion, relaxed 64 placings of 4 pairs of endings, and has a work of separation of 5.12 J/m² for this one", "B₄C ends, before relaxing and in one cell of its face, in B₂, B₂ at 0.5 Å, B₄C₃ at 1.4 Å, B₂ at 2.3 Å", "V₂AlC ends, before relaxing and in one cell of its face, in V, C at 1.1 Å, V at 2.3 Å"], "other_endings": ["in the same DFT with B₄C ending in B, B₂ at 0.5 Å, B at 1.0 Å, B₄C₃ at 1.9 Å (the cut goes through a plane of B₂, and leaves it partly filled, with B), which ranks 0.33 J/m² behind: electron barrier 2.50 eV, hole barrier 1.28 eV, dipole +0.08 eV and work of separation 4.05 J/m², with a bare ionisation energy of 6.12 eV for B₄C and V–B nearest across (its joined cell's furthest atom, of B, moved 1.91 Å; less sure, for states deep in a bare slab's gap and a rearranged joined cell)", "another pair of endings ties with the first, in this ranking or in the potential's alone, so its values could have come first"], "bonding": "shortest distance across 2.03 Å (V–B, the film's atom first); contacts within 1.17 times their covalent radii and 0.7 Å of both atoms' shortest: V–B 32.3 per nm² at 2.03–2.74 Å, V–C 2.6 per nm² at 2.24–2.36 Å", "structure": {"cell_A": [[0.831, 7.666, 0.0], [-10.083, 0.0, 0.0], [0.0, 0.0, 43.2]], "symbols": "B B B B B B B B C C C B B B B B B B B B B B B C C C B B B B B B B B B B B B C C C B B B B B B B B B B B B C C C B B B B B B B B B B B B C C C B B B B B B B B B B B B C C C B B B B B B B B B B B B C C C B B B B B B B B B B B B C C C B B B B B B B B B B B B C C C B B B B B B B B B B B B C C C B B B B B B B B B B B B C C C B B B B B B B B B B B B C C C B B B B Al V C V Al V C V Al V C V Al V C V Al V C V Al V C V Al V C V Al V C V Al V C V Al V C V Al V C V Al V C V Al V C V Al V C V Al V C V Al V C V Al V C V Al V C V Al V C V Al V C V Al V C V Al V C V", "substrate_atoms": 180, "positions_from_the_learned_potential_A": [[-2.04, 4.87, 7.1], [-0.63, 5.7, 7.09], [-0.63, 4.17, 7.63], [-2.03, 6.41, 7.64], [-2.15, 3.76, 8.4], [0.46, 5.27, 8.41], [-0.48, 6.82, 8.39], [-1.74, 1.48, 8.15], [-2.98, 5.3, 8.43], [-0.73, 0.56, 8.52], [-2.77, 2.39, 8.51], [-2.07, 6.59, 9.35], [-0.58, 4.01, 9.35], [0.04, 1.02, 9.76], [-3.51, 1.91, 9.77], [-0.56, 5.76, 9.84], [-2.08, 4.85, 9.85], [-3.52, 0.2, 10.31], [0.04, 2.72, 10.32], [-0.0, 0.01, 11.21], [-2.5, 1.41, 11.21], [-3.47, 2.93, 11.21], [-3.87, 5.32, 11.26], [-0.86, 1.5, 11.22], [-2.79, 4.38, 11.21], [0.1, 6.26, 11.21], [0.03, 2.73, 12.11], [-3.51, 0.19, 12.12], [-2.07, 4.85, 12.57], [-0.57, 5.76, 12.58], [-3.51, 1.92, 12.63], [0.04, 1.02, 12.65], [-0.58, 4.02, 13.1], [-2.08, 6.57, 13.11], [-2.11, 3.83, 14.01], [0.43, 5.25, 14.01], [-0.54, 6.77, 14.01], [-1.78, 1.49, 14.01], [-2.96, 5.34, 14.01], [-0.69, 0.56, 14.01], [-2.85, 2.44, 14.01], [-2.08, 6.57, 14.91], [-0.58, 4.02, 14.91], [0.04, 1.02, 15.37], [-3.51, 1.92, 15.38], [-0.57, 5.76, 15.43], [-2.07, 4.85, 15.44], [-3.51, 0.19, 15.89], [0.03, 2.73, 15.9], [0.83, 7.66, 16.8], [-2.51, 1.42, 16.8], [-3.47, 2.94, 16.8], [-3.89, 5.32, 16.8], [-0.86, 1.51, 16.8], [-2.8, 4.39, 16.8], [0.09, 6.27, 16.8], [0.03, 2.73, 17.7], [-3.51, 0.19, 17.71], [-2.07, 4.85, 18.16], [-0.57, 5.76, 18.17], [-3.51, 1.92, 18.22], [0.04, 1.02, 18.24], [-0.58, 4.02, 18.69], [-2.08, 6.57, 18.7], [-2.12, 3.85, 19.6], [0.44, 5.26, 19.62], [-0.53, 6.75, 19.6], [-1.78, 1.47, 19.53], [-2.97, 5.32, 19.61], [-0.7, 0.54, 19.55], [-2.84, 2.44, 19.58], [-2.06, 6.53, 20.48], [-0.58, 4.05, 20.47], [0.03, 1.01, 20.86], [-3.53, 1.92, 20.9], [-0.58, 5.75, 21.09], [-2.07, 4.85, 21.09], [-3.49, 0.16, 21.4], [0.06, 2.75, 21.32], [0.77, 7.62, 22.3], [-2.48, 1.44, 22.25], [-3.46, 2.98, 22.3], [-3.85, 5.2, 23.09], [-0.88, 1.52, 22.18], [-2.8, 4.38, 22.4], [0.04, 6.25, 22.49], [-0.02, 2.84, 23.01], [-3.35, 0.22, 23.17], [-3.46, 1.93, 23.64], [-0.14, 1.23, 23.59], [-7.08, 4.87, 7.1], [-5.67, 5.7, 7.09], [-5.67, 4.17, 7.63], [-7.07, 6.41, 7.64], [-7.19, 3.76, 8.4], [-4.58, 5.27, 8.41], [-5.52, 6.82, 8.39], [-6.78, 1.48, 8.15], [-8.02, 5.3, 8.43], [-5.77, 0.56, 8.52], [-7.81, 2.39, 8.51], [-7.11, 6.59, 9.35], [-5.62, 4.01, 9.35], [-5.0, 1.02, 9.76], [-8.55, 1.91, 9.77], [-5.61, 5.76, 9.84], [-7.12, 4.85, 9.85], [-8.56, 0.2, 10.31], [-5.0, 2.72, 10.32], [-5.05, 0.01, 11.21], [-7.54, 1.41, 11.21], [-8.51, 2.93, 11.21], [-8.91, 5.32, 11.26], [-5.9, 1.5, 11.22], [-7.83, 4.38, 11.21], [-4.94, 6.26, 11.21], [-5.01, 2.73, 12.11], [-8.55, 0.19, 12.12], [-7.11, 4.85, 12.57], [-5.61, 5.76, 12.58], [-8.55, 1.92, 12.63], [-5.0, 1.02, 12.65], [-5.62, 4.02, 13.1], [-7.12, 6.57, 13.11], [-7.15, 3.83, 14.01], [-4.61, 5.25, 14.01], [-5.58, 6.77, 14.01], [-6.82, 1.49, 14.01], [-8.0, 5.34, 14.01], [-5.73, 0.56, 14.01], [-7.89, 2.44, 14.01], [-7.12, 6.57, 14.91], [-5.62, 4.02, 14.91], [-5.0, 1.02, 15.37], [-8.55, 1.92, 15.38], [-5.61, 5.76, 15.43], [-7.11, 4.85, 15.44], [-8.55, 0.19, 15.89], [-5.01, 2.73, 15.9], [-4.21, 7.66, 16.8], [-7.55, 1.42, 16.8], [-8.51, 2.94, 16.8], [-8.93, 5.32, 16.8], [-5.9, 1.51, 16.8], [-7.84, 4.39, 16.8], [-4.95, 6.27, 16.8], [-5.01, 2.73, 17.7], [-8.55, 0.19, 17.71], [-7.11, 4.85, 18.16], [-5.61, 5.76, 18.17], [-8.55, 1.92, 18.22], [-5.0, 1.02, 18.24], [-5.62, 4.02, 18.69], [-7.12, 6.57, 18.7], [-7.15, 3.85, 19.61], [-4.61, 5.24, 19.64], [-5.57, 6.75, 19.62], [-6.77, 1.49, 19.53], [-8.01, 5.33, 19.61], [-5.72, 0.53, 19.58], [-7.84, 2.43, 19.55], [-7.1, 6.55, 20.51], [-5.65, 4.03, 20.52], [-5.01, 0.97, 20.93], [-8.51, 1.91, 20.89], [-5.6, 5.73, 21.11], [-7.13, 4.87, 21.09], [-8.59, 0.16, 21.45], [-5.04, 2.73, 21.47], [-4.13, 7.51, 22.37], [-7.55, 1.41, 22.33], [-8.47, 2.98, 22.27], [-9.01, 5.28, 23.02], [-5.9, 1.43, 22.3], [-7.94, 4.45, 22.37], [-4.86, 6.13, 22.47], [-5.02, 2.68, 23.26], [-8.63, 0.26, 23.22], [-8.66, 1.97, 23.65], [-4.97, 0.94, 23.64], [-9.0, 6.62, 36.11], [-7.9, 5.44, 33.9], [-7.41, 7.05, 32.76], [-8.99, 6.58, 31.62], [-7.89, 5.38, 29.46], [-9.03, 6.52, 27.29], [-7.39, 7.01, 26.25], [-7.88, 5.47, 24.99], [-1.59, 7.32, 36.11], [-0.49, 6.13, 33.9], [-0.84, 0.08, 32.76], [-1.58, 7.28, 31.62], [-0.48, 6.08, 29.46], [-1.58, 7.19, 27.24], [-0.85, 0.04, 26.17], [-0.37, 6.16, 24.71], [-5.1, 0.35, 36.11], [-3.17, 6.83, 33.9], [-3.51, 0.78, 32.76], [-5.08, 0.31, 31.62], [-3.15, 6.78, 29.46], [-5.1, 0.27, 27.34], [-3.52, 0.77, 26.24], [-3.22, 6.9, 25.01], [-8.39, 3.83, 36.11], [-7.29, 2.65, 33.9], [-6.8, 4.27, 32.76], [-8.37, 3.79, 31.62], [-7.27, 2.59, 29.46], [-8.38, 3.85, 27.31], [-6.8, 4.28, 26.15], [-7.28, 2.66, 25.15], [-0.98, 4.53, 36.11], [0.12, 3.34, 33.9], [-9.47, 4.96, 32.76], [-0.96, 4.49, 31.62], [0.13, 3.29, 29.46], [-1.01, 4.51, 27.15], [-9.47, 4.97, 26.05], [0.16, 3.24, 25.05], [-3.65, 5.23, 36.11], [-2.55, 4.04, 33.9], [-2.07, 5.66, 32.76], [-3.64, 5.18, 31.62], [-2.54, 3.99, 29.46], [-3.59, 5.21, 27.18], [-2.03, 5.66, 25.87], [-2.63, 4.02, 24.68], [-6.33, 5.92, 36.11], [-5.23, 4.74, 33.9], [-4.74, 6.36, 32.76], [-6.31, 5.88, 31.62], [-5.21, 4.69, 29.46], [-6.27, 5.86, 27.28], [-4.76, 6.38, 26.09], [-5.24, 4.75, 24.91], [-7.77, 1.04, 36.11], [-5.84, 7.53, 33.9], [-6.19, 1.48, 32.76], [-7.76, 1.0, 31.62], [-5.83, 7.47, 29.46], [-7.75, 0.99, 27.4], [-6.25, 1.46, 26.28], [-5.88, 7.55, 25.0], [-0.36, 1.74, 36.11], [-9.35, 0.56, 33.9], [-8.86, 2.17, 32.76], [-0.35, 1.7, 31.62], [-9.33, 0.5, 29.46], [-0.41, 1.72, 27.34], [-8.85, 2.19, 26.34], [-9.28, 0.56, 25.27], [-3.04, 2.44, 36.11], [-1.94, 1.25, 33.9], [-1.45, 2.87, 32.76], [-3.02, 2.4, 31.62], [-1.92, 1.2, 29.46], [-2.99, 2.45, 27.31], [-1.48, 2.87, 26.05], [-1.97, 1.21, 25.06], [-5.71, 3.14, 36.11], [-4.61, 1.95, 33.9], [-4.13, 3.57, 32.76], [-5.7, 3.09, 31.62], [-4.6, 1.9, 29.46], [-5.7, 3.17, 27.36], [-4.1, 3.67, 26.14], [-4.66, 2.01, 25.34]], "relaxed_positions_A": [[-2.04, 4.87, 7.1], [-0.63, 5.7, 7.09], [-0.63, 4.17, 7.63], [-2.03, 6.41, 7.64], [-2.15, 3.76, 8.4], [0.46, 5.27, 8.41], [-0.48, 6.82, 8.39], [-1.74, 1.48, 8.15], [-2.98, 5.3, 8.43], [-0.73, 0.56, 8.52], [-2.77, 2.39, 8.51], [-2.07, 6.59, 9.35], [-0.58, 4.01, 9.35], [0.04, 1.02, 9.76], [-3.51, 1.91, 9.77], [-0.56, 5.76, 9.84], [-2.08, 4.85, 9.85], [-3.52, 0.2, 10.31], [0.04, 2.72, 10.32], [-0.0, 0.01, 11.21], [-2.5, 1.41, 11.21], [-3.47, 2.93, 11.21], [-3.87, 5.32, 11.26], [-0.86, 1.5, 11.22], [-2.79, 4.38, 11.21], [0.1, 6.26, 11.21], [0.03, 2.73, 12.11], [-3.51, 0.19, 12.12], [-2.07, 4.85, 12.57], [-0.57, 5.76, 12.58], [-3.51, 1.92, 12.63], [0.04, 1.02, 12.65], [-0.58, 4.02, 13.1], [-2.08, 6.57, 13.11], [-2.11, 3.83, 14.01], [0.43, 5.25, 14.01], [-0.54, 6.77, 14.01], [-1.78, 1.49, 14.01], [-2.96, 5.34, 14.01], [-0.69, 0.56, 14.01], [-2.85, 2.44, 14.01], [-2.08, 6.57, 14.91], [-0.58, 4.02, 14.91], [0.04, 1.02, 15.37], [-3.51, 1.92, 15.38], [-0.57, 5.76, 15.43], [-2.07, 4.85, 15.44], [-3.51, 0.19, 15.89], [0.03, 2.73, 15.9], [0.83, 7.66, 16.8], [-2.51, 1.42, 16.8], [-3.47, 2.94, 16.8], [-3.89, 5.32, 16.8], [-0.86, 1.51, 16.8], [-2.8, 4.39, 16.8], [0.09, 6.27, 16.8], [0.03, 2.73, 17.7], [-3.51, 0.19, 17.71], [-2.07, 4.85, 18.16], [-0.57, 5.76, 18.17], [-3.51, 1.92, 18.22], [0.04, 1.02, 18.24], [-0.58, 4.02, 18.69], [-2.08, 6.57, 18.7], [-2.11, 3.85, 19.6], [0.43, 5.26, 19.62], [-0.54, 6.76, 19.6], [-1.8, 1.48, 19.54], [-2.97, 5.33, 19.61], [-0.71, 0.55, 19.56], [-2.85, 2.45, 19.57], [-2.07, 6.54, 20.48], [-0.59, 4.05, 20.47], [0.03, 1.0, 20.88], [-3.53, 1.92, 20.9], [-0.58, 5.76, 21.09], [-2.07, 4.85, 21.09], [-3.48, 0.17, 21.4], [0.04, 2.75, 21.34], [0.79, 7.58, 22.33], [-2.49, 1.42, 22.24], [-3.45, 2.97, 22.31], [-3.83, 5.2, 23.16], [-0.88, 1.52, 22.2], [-2.81, 4.37, 22.41], [0.02, 6.24, 22.49], [-0.05, 2.8, 23.03], [-3.37, 0.21, 23.18], [-3.43, 1.91, 23.65], [-0.16, 1.2, 23.6], [-7.08, 4.87, 7.1], [-5.67, 5.7, 7.09], [-5.67, 4.17, 7.63], [-7.07, 6.41, 7.64], [-7.19, 3.76, 8.4], [-4.58, 5.27, 8.41], [-5.52, 6.82, 8.39], [-6.78, 1.48, 8.15], [-8.02, 5.3, 8.43], [-5.77, 0.56, 8.52], [-7.81, 2.39, 8.51], [-7.11, 6.59, 9.35], [-5.62, 4.01, 9.35], [-5.0, 1.02, 9.76], [-8.55, 1.91, 9.77], [-5.61, 5.76, 9.84], [-7.12, 4.85, 9.85], [-8.56, 0.2, 10.31], [-5.0, 2.72, 10.32], [-5.05, 0.01, 11.21], [-7.54, 1.41, 11.21], [-8.51, 2.93, 11.21], [-8.91, 5.32, 11.26], [-5.9, 1.5, 11.22], [-7.83, 4.38, 11.21], [-4.94, 6.26, 11.21], [-5.01, 2.73, 12.11], [-8.55, 0.19, 12.12], [-7.11, 4.85, 12.57], [-5.61, 5.76, 12.58], [-8.55, 1.92, 12.63], [-5.0, 1.02, 12.65], [-5.62, 4.02, 13.1], [-7.12, 6.57, 13.11], [-7.15, 3.83, 14.01], [-4.61, 5.25, 14.01], [-5.58, 6.77, 14.01], [-6.82, 1.49, 14.01], [-8.0, 5.34, 14.01], [-5.73, 0.56, 14.01], [-7.89, 2.44, 14.01], [-7.12, 6.57, 14.91], [-5.62, 4.02, 14.91], [-5.0, 1.02, 15.37], [-8.55, 1.92, 15.38], [-5.61, 5.76, 15.43], [-7.11, 4.85, 15.44], [-8.55, 0.19, 15.89], [-5.01, 2.73, 15.9], [-4.21, 7.66, 16.8], [-7.55, 1.42, 16.8], [-8.51, 2.94, 16.8], [-8.93, 5.32, 16.8], [-5.9, 1.51, 16.8], [-7.84, 4.39, 16.8], [-4.95, 6.27, 16.8], [-5.01, 2.73, 17.7], [-8.55, 0.19, 17.71], [-7.11, 4.85, 18.16], [-5.61, 5.76, 18.17], [-8.55, 1.92, 18.22], [-5.0, 1.02, 18.24], [-5.62, 4.02, 18.69], [-7.12, 6.57, 18.7], [-7.15, 3.85, 19.62], [-4.61, 5.25, 19.63], [-5.58, 6.76, 19.63], [-6.81, 1.48, 19.56], [-8.0, 5.34, 19.62], [-5.74, 0.54, 19.58], [-7.87, 2.44, 19.56], [-7.1, 6.55, 20.52], [-5.64, 4.02, 20.53], [-5.02, 0.98, 20.94], [-8.53, 1.93, 20.91], [-5.59, 5.72, 21.12], [-7.12, 4.87, 21.11], [-8.58, 0.17, 21.45], [-5.03, 2.74, 21.5], [-4.1, 7.48, 22.36], [-7.56, 1.43, 22.32], [-8.52, 3.02, 22.31], [-8.99, 5.32, 23.02], [-5.91, 1.45, 22.3], [-7.94, 4.47, 22.41], [-4.84, 6.11, 22.48], [-5.0, 2.72, 23.29], [-8.59, 0.25, 23.23], [-8.64, 1.96, 23.67], [-5.04, 0.94, 23.63], [-8.99, 6.55, 36.15], [-7.89, 5.36, 33.94], [-7.4, 6.98, 32.81], [-8.98, 6.51, 31.66], [-7.88, 5.31, 29.5], [-9.01, 6.47, 27.33], [-7.39, 6.95, 26.27], [-7.89, 5.4, 25.01], [-1.58, 7.24, 36.15], [-0.48, 6.06, 33.94], [-0.82, 0.01, 32.81], [-1.57, 7.2, 31.66], [-0.47, 6.01, 29.5], [-1.57, 7.13, 27.26], [-0.83, -0.03, 26.2], [-0.37, 6.13, 24.69], [-5.08, 0.28, 36.15], [-3.15, 6.76, 33.94], [-3.5, 0.71, 32.81], [-5.07, 0.23, 31.66], [-3.14, 6.7, 29.5], [-5.09, 0.21, 27.38], [-3.51, 0.7, 26.3], [-3.22, 6.87, 25.03], [-8.37, 3.76, 36.15], [-7.27, 2.58, 33.94], [-6.79, 4.19, 32.81], [-8.36, 3.72, 31.66], [-7.26, 2.52, 29.5], [-8.39, 3.79, 27.36], [-6.8, 4.24, 26.18], [-7.27, 2.61, 25.2], [-0.97, 4.46, 36.15], [0.14, 3.27, 33.94], [-9.46, 4.89, 32.81], [-0.95, 4.42, 31.66], [0.15, 3.22, 29.5], [-1.0, 4.45, 27.21], [-9.48, 4.92, 26.09], [0.17, 3.21, 25.1], [-3.64, 5.15, 36.15], [-2.54, 3.97, 33.94], [-2.05, 5.59, 32.81], [-3.63, 5.11, 31.66], [-2.53, 3.92, 29.5], [-3.58, 5.15, 27.23], [-2.03, 5.61, 25.91], [-2.66, 3.98, 24.73], [-6.31, 5.85, 36.15], [-5.21, 4.67, 33.94], [-4.73, 6.28, 32.81], [-6.3, 5.81, 31.66], [-5.2, 4.61, 29.5], [-6.27, 5.81, 27.32], [-4.76, 6.31, 26.14], [-5.22, 4.67, 24.94], [-7.76, 0.97, 36.15], [-5.83, 7.45, 33.94], [-6.17, 1.41, 32.81], [-7.75, 0.93, 31.66], [-5.82, 7.4, 29.5], [-7.77, 0.92, 27.44], [-6.23, 1.41, 26.34], [-5.87, 7.51, 25.06], [-0.35, 1.67, 36.15], [-9.33, 0.48, 33.94], [-8.85, 2.1, 32.81], [-0.34, 1.63, 31.66], [-9.32, 0.43, 29.5], [-0.4, 1.64, 27.38], [-8.84, 2.13, 26.37], [-9.27, 0.52, 25.27], [-3.02, 2.37, 36.15], [-1.92, 1.18, 33.94], [-1.44, 2.8, 32.81], [-3.01, 2.32, 31.66], [-1.91, 1.13, 29.5], [-2.99, 2.38, 27.35], [-1.47, 2.83, 26.11], [-1.95, 1.18, 25.12], [-5.7, 3.06, 36.15], [-4.6, 1.88, 33.94], [-4.11, 3.5, 32.81], [-5.69, 3.02, 31.66], [-4.59, 1.83, 29.5], [-5.7, 3.11, 27.39], [-4.1, 3.6, 26.21], [-4.66, 1.94, 25.36]], "largest_force_eV_per_A": 0.052}, "notes_on_the_results": {"warnings": ["Alone, the slab of B₄C has states deep in its gap, as a face that isn't fully reconstructed does. Its bare levels, the dipole and the work may therefore be far from a real surface's, and so may the line-up where the crystals hardly bond."]}, "run_times": ["structure search with the learned potential PET-MAD and D3 (268 atoms): 1,835 s on 16 vCPUs (AMD EPYC).", "r²SCAN+rVV10 potentials and edges of a bulk crystal in our DFT code (15 atoms): 5 s on 16 vCPUs (AMD EPYC).", "HSE06 band edges of a bulk crystal in our DFT code (15 atoms): 6 s on 16 vCPUs (AMD EPYC).", "r²SCAN+rVV10 relaxation of a slab in our DFT code, 6 runs (88 to 268 atoms): 77 to 1,230 s each on 16 vCPUs (AMD EPYC, Intel Xeon).", "r²SCAN+rVV10 single point of a slab in our DFT code, 5 runs (88 to 268 atoms): 84 to 638 s each on 16 vCPUs (AMD EPYC, Intel Xeon)."]}